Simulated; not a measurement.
{"formula": "La10NiSb5", "space_group": "Pmc2_1", "property": "a calculation that gave no result", "of": {"calculation": "the analysis of the Fermi level"}, "method": {"name": "the analysis of the Fermi level, for the crystal as relaxed in r²SCAN+rVV10", "program": "dft"}, "caution": "The crystal's structure or ground state is in some doubt; see the notes after the results.", "structure": {"cell": {"a": 9.575, "b": 8.357, "c": 12.644}, "sites": [["La", "2a", 0, 0.1021, 0], ["La", "2a", 0, 0.2092, 0.2985], ["La", "2a", 0, 0.3724, 0.6042], ["La", "2b", 0.5, 0.0976, 0.0157], ["La", "2b", 0.5, 0.2645, 0.2957], ["La", "2b", 0.5, 0.416, 0.5758], ["La", "4c", 0.1938, 0.4494, 0.8625], ["La", "4c", 0.2756, 0.058, 0.738], ["Ni", "2a", 0, 0.1746, 0.7853], ["Sb", "2b", 0.5, 0.3326, 0.821], ["Sb", "4c", 0.2419, 0.3257, 0.124], ["Sb", "4c", 0.2554, 0.176, 0.4734]], "relaxed_in": "r²SCAN+rVV10", "starting_structure": "a guess, made by putting other elements into another crystal's structure, and relaxing or resizing it with learned potentials"}, "ground_state": {"method": "r²SCAN+rVV10", "program": "dft", "energy_above_hull_meV_per_atom": 19, "magnetic_order": "ferromagnetic", "kind_of_order_is_decided_in_this_method": false}, "notes_on_the_results": {"notes": ["The DFT code has no result, since this run didn't finish.", "The remaining notes are on the crystal's structure and ground state.", "The magnetic order is undecided, since the lowest states are too close to rank with confidence. DFT often gives a metal weak moments that the real one lacks, so this one's may not be real."]}, "run_times": {"this_calculation": ["r²SCAN+rVV10 single point with density of states, with its SCF unconverged (32 atoms, 60 k-points, 336-point k-mesh for the density of states, spin-polarised): 35 min on 16 vCPUs (Intel Xeon).", "r²SCAN+rVV10 single point with density of states, with its SCF unconverged, 2 runs (32 atoms, 210 k-points, 336-point k-mesh for the density of states, spin-polarised): 67 to 94 min each on 32 vCPUs.", "r²SCAN+rVV10 single point with density of states (32 atoms, 60 k-points, 336-point k-mesh for the density of states, spin-polarised): 68 min on 32 vCPUs (Intel Xeon).", "r²SCAN+rVV10 single point with density of states, out of memory (32 atoms, 210 k-points, 336-point k-mesh for the density of states, spin-polarised): 4 s on 32 vCPUs (Intel Xeon).", "Together these used 132 vCPU-hours."]}}